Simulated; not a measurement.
{"series": "Pairs of Ti on a site of Si with a defect on a site of Si in β-Si3N4, at the charge 0", "what_changes": "the partner", "about": "These values are gathered from the members' own records, and the series may have further members that aren't given here. A pair of members is compared in the methods that have both. The methods disagree on it if two put it in opposite orders, each by more than any stated margin, and it's otherwise too close to tell if one is within that margin. Signs are counted likewise. A percentage is null where the mean size is within the margin. Agreement between methods doesn't show that they're right.", "quantities": [{"quantity": "the relaxation volume, in Å³", "methods_and_checks": ["Plane-wave PAW DFT, from supercells' stresses, with each method on its own lattice. Against measurements, and as a share of their mean size, HSE06 missed the volumes of 12 dopants in Si, Ge, GaAs and diamond by 20% on average, the pressure shifts of 16 levels in Si, Ge, GaAs and InP by 19%, and the traceless dipoles of 6 defects in Si and diamond by 26%, with every clear sign right. Most of those levels' shifts are largely the band's own. No other host was checked, and so no oxide or nitride."], "members": [{"member": "B on a site of Si", "HSE06": -0.4, "DD-r²SCAN": 0.0, "r²SCAN": -0.2}, {"member": "C on a site of Si", "HSE06": -4.8, "DD-r²SCAN": -4.4, "r²SCAN": -4.2}, {"member": "Mg on a site of Si", "HSE06": 13.3, "DD-r²SCAN": 13.2, "r²SCAN": 13.7}, {"member": "P on a site of Si", "HSE06": 5.9, "DD-r²SCAN": 6.0, "r²SCAN": 5.9}], "agreement": {"margin": 0.7, "all methods": {"on_each_member's_sign": {"agree": 3, "disagree": 0, "too_close_to_tell": 1}, "on_each_pair's_order": {"agree": 6, "disagree": 0}}, "DD-r²SCAN against HSE06": {"on_each_member's_sign": {"agree": 3, "disagree": 0, "too_close_to_tell": 1}, "on_each_pair's_order": {"agree": 6, "disagree": 0}, "mean_difference": 0.2, "mean_absolute_difference_as_percent_of_the_mean_size": 4.1, "mean_absolute_difference_in_changes_between_members_as_percent_of_their_mean_size": 3.0}, "r²SCAN against HSE06": {"on_each_member's_sign": {"agree": 3, "disagree": 0, "too_close_to_tell": 1}, "on_each_pair's_order": {"agree": 6, "disagree": 0}, "mean_difference": 0.3, "mean_absolute_difference_as_percent_of_the_mean_size": 4.9, "mean_absolute_difference_in_changes_between_members_as_percent_of_their_mean_size": 3.3}}}]}